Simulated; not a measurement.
{"formula": "K2PbTe3O12", "space_group": "R-3m", "property": "effective masses", "method": {"name": "r²SCAN without spin–orbit coupling or phonons, as the bare bands' conductivity masses, averaged over each edge's carriers at 300 K", "program": "The DFT code and BoltzTraP2 26.3.1"}, "notes": ["A carrier's mass is the harmonic mean over directions.", "The distance to the next band is the least at one k-point, among the states within 0.1 eV of the edge.", "Spin–orbit coupling on its heavy atoms can change the masses markedly.", "Coordinates of k are in the reciprocal axes of the conventional cell.", "The remaining notes are on the crystal's structure and ground state.", "The gap in r²SCAN is typically 20 to 30% too narrow, by our tests."], "caution": "Some of these results are doubtful; see the notes after them.", "values": {"electron_mass_mₑ": 0.36, "electron_masses_by_direction_mₑ": {"in the ab plane": 0.37, "along c": 0.36}, "electron_density_of_states_mass_mₑ": 0.36, "effective_density_of_conduction_states_at_300_K_per_cm3": 5.3e+18, "conduction_bottom_at": "Γ", "distance_to_the_next_conduction_band_eV": 3.38, "hole_mass_mₑ": 5.2, "hole_masses_by_direction_mₑ": {"in the ab plane": 9.1, "along c": 2.8}, "hole_density_of_states_mass_mₑ": 15, "effective_density_of_valence_states_at_300_K_per_cm3": 1.4e+21, "valence_top_at": "near k = (0.24, 0, 1.13)", "distance_to_the_next_valence_band_eV": 0.0}, "structure": {"cell": {"a": 7.268, "c": 17.802}, "sites": [["K", "6c", 0, 0, 0.3753], ["Pb", "3a", 0, 0, 0], ["Te", "9d", 0.5, 0, 0.5], ["O", "18h", 0.1317, 0.8683, 0.1817], ["O", "18h", 0.1474, 0.8526, 0.9382]], "relaxed_in": "r²SCAN", "starting_structure": "a guess, made by putting other elements into another crystal's structure, and relaxing or resizing it with learned potentials"}, "ground_state": {"method": "r²SCAN", "program": "dft", "energy_above_hull_meV_per_atom": 0, "magnetic_order": "none"}, "notes_on_the_results": {"notes": ["The gap of these bands, 1.42 eV, is well under HSE06's with spin–orbit coupling, 2.43, so their edges may be other states than the real ones, or have other shapes."], "on_the_method": {"known_error": "We have no test on bands as narrow as its holes', whose masses depend strongly on the functional, and whose real carriers often hop as small polarons."}}, "run_times": {"this_property": ["r²SCAN single point with band energies, 2 runs (18 atoms, 50 k-points): 10 s (bands at 1 k-point) and 15 s (bands at 32 k-points) on 4 vCPUs (Intel Xeon).", "r²SCAN single point with band energies, 5 runs (18 atoms, 50 k-points): from 14 s (bands at 258 k-points) to 34 s (bands at 116 k-points) on 16 vCPUs, summing to 2.0 min.", "BoltzTraP2, band interpolation and Boltzmann transport (18 atoms, 5 bands, 563 irreducible k-points): 13 s on 4 vCPUs (Intel Xeon).", "Together these used 35 vCPU-minutes."]}}